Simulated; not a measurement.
{"material": "Pm-3m K₃OI(100) on I-4 ZnGa₂S₄(100)", "family": "junctions of semiconductors and insulators", "design": {"substrate": "ZnGa2S4", "film": "K3OI", "fit": 1}, "method": "One abrupt interface between two stoichiometric slabs in vacuum, at 0 K, with the film strained to the substrate. Indices are on the axes of each space group's standard setting. Each crystal was relaxed beforehand in r²SCAN+rVV10 in VASP. The learned potential PET-MAD ranked its faces and endings, and with D3 chose the arrangement, and but for magnetic metals and some other magnets set the film's thinning and inner displacements and each slab's far face, which DFT holds as they are. r²SCAN+rVV10 in our DFT code (PAW, 480 eV, dipole correction) relaxed up to 6 Å on each side of the interface, and the same atoms of each slab alone, for up to three pairs of endings. The values are those of the pair with the highest work of separation less the cost of its two cuts, which is the potential's less what the bare slabs gain in DFT. Band edges are those of the unstrained bulk crystals in HSE06, plus any spin–orbit shift from r²SCAN in VASP, lined up by the atoms' potentials in each slab's middle, and followed to the interface along any field there.", "check_against_measurements": {"summary": "The valence offsets were compared with published measurements on 103 pairs, whatever face was measured, and the conduction offsets on 40, many of them derived from measured gaps. They were 0.91 and 0.93 eV off (root mean square). Half of the valence offsets were within 0.38 eV, but 19 missed by over 1 eV, and the worst by 3.9 eV. Sorted afterwards, those with a face that is said to be made neutral by a partly filled plane, or with a warning of a field, did no better than predicting no change, and those with a gap of over 6 eV were about 1.2 eV off. The work and the dipole are unchecked. About a fifth of the library was added after this comparison: most of its magnets, ordered alloys and semimetals, every crystal of over 24 atoms, and those with Pr, Nd or a noble gas.", "properties": {"valence offset": {"bar": "missed, with a mean error in a change of 0.92 eV, against a bar of 0.35 and 1.76 for predicting no change", "least_change_taken_as_resolved": "0.95 eV"}, "conduction offset": {"bar": "missed, with a mean error in a change of 0.70 eV, against a bar of 0.35 and 1.42 for predicting no change", "least_change_taken_as_resolved": "0.95 eV"}}}, "known_limit": "Our DFT code often warns that a k-mesh, which is shifted off Γ, lacks the crystal's symmetry. For 107 bulk crystals with that warning, the HSE06 gaps were within 0.1 eV of VASP's. Its effect on the slabs is untested.", "warnings": ["Nothing tests how far the two crystals would react in time, or whether this interface could be grown. Other faces, endings or oxygen contents can give very different values."], "caution": "Some of these results are doubtful; see the notes after them.", "substrate": {"formula": "ZnGa2S4", "space_group": "I-4", "lattice_lengths_A": [5.279, 5.279, 10.337], "face": "(100)", "cells_in_the_ending": 1, "outer_planes_before_relaxing": "S₂, ZnGa₂ at 1.4 Å, S₄ at 2.7 Å (the cut goes through a plane of S₄, and leaves it partly filled, with S₂)", "on_the_relaxed_bare_face": "each element's outermost atom lies at a depth of 0.0 Å for S, 1.2 Å for Ga and 1.7 Å for Zn", "hse06_gap_eV": 3.57, "r2scan_rvv10_gap_without_spin_orbit_coupling_eV": 2.95, "spin_orbit_coupling_included": true, "bare_ionisation_energy_eV": 7.73, "bare_electron_affinity_eV": 4.15}, "film": {"formula": "K3OI", "space_group": "Pm-3m", "lattice_lengths_A": [5.258, 5.258, 5.258], "face": "(100)", "cells_in_the_ending": 1, "outer_planes_before_relaxing": "K₂O, KI at 2.6 Å", "on_the_relaxed_bare_face": "each element's outermost atom lies at a depth of 0.0 Å for K, 0.2 Å for O and 2.7 Å for I", "note": "The lattice lengths are the unstrained crystal's, and the bare levels the strained film's.", "hse06_gap_eV": 2.36, "r2scan_rvv10_gap_without_spin_orbit_coupling_eV": 1.57, "spin_orbit_coupling_included": true, "bare_ionisation_energy_eV": 3.18, "bare_electron_affinity_eV": 0.82}, "fit": "2 cells of K₃OI(100) on 1 of ZnGa₂S₄(100), with [010] along [010], in 54.6 Å² and 89 atoms; the film is strained by +0.4% and −1.7% in the plane and +0.5% along its normal", "values": {"valence_offset_eV": 1.83, "conduction_offset_eV": 0.61, "work_of_separation_J_per_m2": 0.89, "shortest_distance_across_A": 1.62, "interface_dipole_eV": -2.72, "alignment": "staggered (type II), with the lower conduction edge in ZnGa₂S₄ and the higher valence edge in K₃OI"}, "standard_errors": {}, "definitions": {"valence_offset_eV": "The film's valence edge less the substrate's.", "conduction_offset_eV": "The film's conduction edge less the substrate's.", "work_of_separation_J_per_m2": "The energy to part the interface into two relaxed slabs, with the film still strained.", "shortest_distance_across_A": "The shortest distance between an atom of the substrate and one of the film.", "interface_dipole_eV": "How far joining raises the film's levels against the substrate's, from where a common vacuum level puts them."}, "search": ["the learned potential PET-MAD, with D3's dispersion, relaxed 32 placings of 2 pairs of endings, and has a work of separation of 0.93 J/m² for this one", "ZnGa₂S₄ ends, before relaxing and in one cell of its face, in S₂, ZnGa₂ at 1.4 Å, S₄ at 2.7 Å (the cut goes through a plane of S₄, and leaves it partly filled, with S₂)", "K₃OI ends, before relaxing and in one cell of its face, in K₂O, KI at 2.6 Å"], "other_endings": ["in the same DFT with K₃OI ending in KI, K₂O at 2.6 Å, which ranks 0.72 J/m² behind: valence offset +2.95 eV, conduction offset +1.73 eV, dipole −1.06 eV and work of separation 0.17 J/m², with a bare ionisation energy of 3.72 eV for K₃OI and K–S nearest across (its joined cell's furthest atom, of Ga, moved 0.69 Å; less sure, for a field in a slab and charge in r²SCAN's own bands)"], "bonding": "shortest distance across 1.62 Å (O–S, the film's atom first); contacts within 1.17 times their covalent radii and 0.7 Å of both atoms' shortest: O–S 1.8 per nm² at 1.62 Å, K–S 11.0 per nm² at 3.03–3.53 Å, K–Ga 9.2 per nm² at 3.34–3.68 Å", "structure": {"cell_A": [[5.279, 0.0, 0.0], [0.0, 10.337, 0.0], [0.0, 0.0, 53.76]], "symbols": "S S Zn Ga Ga S S S S Zn Ga Ga S S S S Zn Ga Ga S S S S Zn Ga Ga S S S S Zn Ga Ga S S S S Zn Ga Ga S S S S Zn Ga Ga S S K I K K O K I K K O K I K K O K I K K O K I K K O K I K K O K I K K O K I K K O", "substrate_atoms": 49, "positions_from_the_learned_potential_A": [[1.37, 1.21, 7.39], [3.92, 3.96, 7.5], [0.3, 0.4, 9.11], [4.95, 4.75, 9.22], [2.6, 2.52, 8.63], [3.95, 6.54, 10.14], [1.38, 8.98, 10.18], [1.37, 3.78, 10.23], [3.9, 1.4, 10.25], [2.62, 5.21, 11.57], [2.67, 10.33, 11.53], [0.02, 7.77, 11.54], [1.31, 1.34, 12.8], [4.01, 3.83, 12.84], [3.91, 8.98, 12.88], [1.33, 6.54, 12.94], [5.28, 0.0, 14.18], [5.28, 5.17, 14.18], [2.64, 2.58, 14.18], [3.94, 6.52, 15.44], [1.38, 8.98, 15.48], [1.26, 3.81, 15.52], [3.98, 1.36, 15.56], [2.64, 5.17, 16.82], [2.64, 0.0, 16.82], [5.28, 7.75, 16.82], [1.3, 1.36, 18.08], [4.02, 3.81, 18.12], [3.9, 8.98, 18.16], [1.34, 6.52, 18.2], [5.28, 0.0, 19.46], [5.28, 5.17, 19.46], [2.64, 2.58, 19.46], [3.93, 6.5, 20.73], [1.36, 8.99, 20.77], [1.26, 3.8, 20.8], [3.99, 1.35, 20.86], [2.66, 5.09, 22.13], [2.64, 10.32, 22.08], [0.03, 7.69, 22.08], [1.46, 1.42, 23.43], [4.07, 3.89, 23.52], [3.92, 8.97, 23.47], [1.28, 6.44, 23.44], [5.01, 0.41, 24.38], [4.8, 5.66, 25.04], [2.78, 2.67, 24.9], [1.68, 4.15, 26.3], [4.04, 1.27, 26.19], [1.66, 8.78, 46.37], [4.3, 1.03, 46.29], [4.31, 8.78, 43.78], [1.65, 1.02, 43.78], [1.67, 8.78, 43.84], [1.66, 8.78, 41.17], [4.3, 1.02, 41.17], [4.3, 8.78, 38.53], [1.66, 1.02, 38.53], [1.66, 8.78, 38.53], [1.66, 8.78, 35.89], [4.3, 1.02, 35.89], [4.3, 8.78, 33.25], [1.66, 1.02, 33.25], [1.66, 8.78, 33.25], [1.67, 8.61, 30.59], [4.28, 1.14, 30.65], [4.33, 8.77, 28.06], [1.47, 0.94, 27.82], [1.65, 8.84, 28.13], [1.66, 3.61, 46.37], [4.3, 6.19, 46.29], [4.31, 3.61, 43.78], [1.65, 6.19, 43.78], [1.67, 3.61, 43.84], [1.66, 3.61, 41.17], [4.3, 6.19, 41.17], [4.3, 3.61, 38.53], [1.66, 6.19, 38.53], [1.66, 3.61, 38.53], [1.66, 3.61, 35.89], [4.3, 6.19, 35.89], [4.3, 3.61, 33.25], [1.66, 6.19, 33.25], [1.66, 3.61, 33.25], [1.65, 3.65, 30.61], [4.3, 6.11, 30.75], [4.27, 4.01, 27.87], [2.11, 7.55, 26.08], [1.59, 3.6, 27.85]], "relaxed_positions_A": [[1.37, 1.21, 7.39], [3.92, 3.96, 7.5], [0.3, 0.4, 9.11], [4.95, 4.75, 9.22], [2.6, 2.52, 8.63], [3.95, 6.54, 10.14], [1.38, 8.98, 10.18], [1.37, 3.78, 10.23], [3.9, 1.4, 10.25], [2.62, 5.21, 11.57], [2.67, 10.33, 11.53], [0.02, 7.77, 11.54], [1.31, 1.34, 12.8], [4.01, 3.83, 12.84], [3.91, 8.98, 12.88], [1.33, 6.54, 12.94], [5.28, 0.0, 14.18], [5.28, 5.17, 14.18], [2.64, 2.58, 14.18], [3.94, 6.52, 15.44], [1.38, 8.98, 15.48], [1.26, 3.81, 15.52], [3.98, 1.36, 15.56], [2.64, 5.17, 16.82], [2.64, 0.0, 16.82], [5.28, 7.75, 16.82], [1.3, 1.36, 18.08], [4.02, 3.81, 18.12], [3.9, 8.98, 18.16], [1.34, 6.52, 18.2], [5.28, 0.0, 19.46], [5.28, 5.17, 19.46], [2.64, 2.58, 19.46], [3.93, 6.51, 20.72], [1.37, 8.98, 20.76], [1.26, 3.8, 20.79], [3.98, 1.34, 20.85], [2.66, 5.1, 22.13], [2.63, 10.31, 22.07], [0.04, 7.68, 22.09], [1.46, 1.4, 23.41], [4.08, 3.89, 23.5], [3.93, 8.97, 23.45], [1.29, 6.43, 23.45], [5.03, 0.39, 24.41], [4.83, 5.6, 25.07], [2.78, 2.66, 24.88], [1.7, 4.19, 26.24], [4.05, 1.29, 26.19], [1.62, 8.82, 46.36], [4.25, 1.07, 46.28], [4.27, 8.82, 43.77], [1.61, 1.07, 43.76], [1.62, 8.82, 43.82], [1.62, 8.82, 41.16], [4.26, 1.06, 41.16], [4.26, 8.82, 38.52], [1.62, 1.06, 38.52], [1.62, 8.82, 38.52], [1.62, 8.82, 35.88], [4.26, 1.06, 35.88], [4.26, 8.82, 33.24], [1.62, 1.06, 33.24], [1.62, 8.82, 33.24], [1.64, 8.63, 30.6], [4.24, 1.21, 30.58], [4.3, 8.8, 28.12], [1.48, 0.98, 27.88], [1.59, 8.89, 28.12], [1.62, 3.65, 46.36], [4.25, 6.23, 46.28], [4.27, 3.66, 43.77], [1.61, 6.23, 43.76], [1.62, 3.65, 43.82], [1.62, 3.65, 41.16], [4.26, 6.23, 41.16], [4.26, 3.65, 38.52], [1.62, 6.23, 38.52], [1.62, 3.65, 38.52], [1.62, 3.65, 35.88], [4.26, 6.23, 35.88], [4.26, 3.65, 33.24], [1.62, 6.23, 33.24], [1.62, 3.65, 33.24], [1.61, 3.72, 30.67], [4.26, 6.16, 30.71], [4.24, 4.0, 27.94], [2.1, 7.57, 26.13], [1.55, 3.67, 27.77]], "largest_force_eV_per_A": 0.039}, "notes_on_the_results": {"warnings": ["ZnGa₂S₄'s bare levels, and so the dipole, are those of its partly filled plane, and may be far from a real surface's. So may the line-up, where the crystals hardly bond.", "The joined cell has rearranged, moving an atom of K in K₃OI by 2.3 Å, and another search could end elsewhere.", "The crystals have begun to react or mix, and the values include that. These atoms have lost at least half of their shortest bonds to their own crystal, and are bonded to the other: 1 K of K₃OI (from O to S)."]}, "run_times": ["structure search with the learned potential PET-MAD and D3 (89 atoms): 265 s on 16 vCPUs (AMD EPYC).", "r²SCAN+rVV10 potentials and edges of a bulk crystal in our DFT code, 2 runs (5 to 7 atoms): 5 to 9 s each on 16 vCPUs (AMD EPYC).", "HSE06 band edges of a bulk crystal in our DFT code, 2 runs (5 to 7 atoms): 12 to 16 s each on 16 vCPUs (AMD EPYC, Intel Xeon).", "r²SCAN+rVV10 relaxation of a slab in our DFT code, 5 runs (40 to 89 atoms): 28 to 324 s each on 16 vCPUs (AMD EPYC, Intel Xeon).", "r²SCAN+rVV10 single point of a slab in our DFT code, 5 runs (40 to 89 atoms): 18 to 120 s each on 16 vCPUs (AMD EPYC, Intel Xeon)."]}